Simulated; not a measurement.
{"material": "I-4 ZnIn₂Se₄(001) on P4/nmm SrTiN₂(001)", "family": "junctions of semiconductors and insulators", "design": {"substrate": "SrTiN2", "film": "ZnIn2Se4", "fit": 1}, "method": "One abrupt interface between two stoichiometric slabs in vacuum, at 0 K, with the film strained to the substrate. Indices are on the axes of each space group's standard setting. Each crystal was relaxed beforehand in r²SCAN+rVV10 in VASP. The learned potential PET-MAD ranked its faces and endings, and with D3 chose the arrangement, and but for magnetic metals and some other magnets set the film's thinning and inner displacements and each slab's far face, which DFT holds as they are. r²SCAN+rVV10 in our DFT code (PAW, 480 eV, dipole correction) relaxed up to 6 Å on each side of the interface, and the same atoms of each slab alone, for up to three pairs of endings. The values are those of the pair with the highest work of separation less the cost of its two cuts, which is the potential's less what the bare slabs gain in DFT. Band edges are those of the unstrained bulk crystals in HSE06, plus any spin–orbit shift from r²SCAN in VASP, lined up by the atoms' potentials in each slab's middle, and followed to the interface along any field there.", "check_against_measurements": {"summary": "The valence offsets were compared with published measurements on 103 pairs, whatever face was measured, and the conduction offsets on 40, many of them derived from measured gaps. They were 0.91 and 0.93 eV off (root mean square). Half of the valence offsets were within 0.38 eV, but 19 missed by over 1 eV, and the worst by 3.9 eV. Sorted afterwards, those with a face that is said to be made neutral by a partly filled plane, or with a warning of a field, did no better than predicting no change, and those with a gap of over 6 eV were about 1.2 eV off. The work and the dipole are unchecked. About a fifth of the library was added after this comparison: most of its magnets, ordered alloys and semimetals, every crystal of over 24 atoms, and those with Pr, Nd or a noble gas.", "properties": {"valence offset": {"bar": "missed, with a mean error in a change of 0.92 eV, against a bar of 0.35 and 1.76 for predicting no change", "least_change_taken_as_resolved": "0.95 eV"}, "conduction offset": {"bar": "missed, with a mean error in a change of 0.70 eV, against a bar of 0.35 and 1.42 for predicting no change", "least_change_taken_as_resolved": "0.95 eV"}}}, "known_limit": "Our DFT code often warns that a k-mesh, which is shifted off Γ, lacks the crystal's symmetry. For 107 bulk crystals with that warning, the HSE06 gaps were within 0.1 eV of VASP's. Its effect on the slabs is untested.", "warnings": ["Nothing tests how far the two crystals would react in time, or whether this interface could be grown. Other faces, endings or oxygen contents can give very different values."], "caution": "Some of these results are doubtful; see the notes after them.", "substrate": {"formula": "SrTiN2", "space_group": "P4/nmm", "lattice_lengths_A": [3.877, 3.877, 7.692], "face": "(001)", "cells_in_the_ending": 1, "outer_planes_before_relaxing": "SrN, Ti at 1.9 Å, N₂ at 2.6 Å", "on_the_relaxed_bare_face": "each element's outermost atom lies at a depth of 0.0 Å for Sr, 0.1 Å for N and 1.9 Å for Ti", "hse06_gap_eV": 1.92, "r2scan_rvv10_gap_without_spin_orbit_coupling_eV": 1.15, "spin_orbit_coupling_included": true, "bare_ionisation_energy_eV": 3.2, "bare_electron_affinity_eV": 1.29}, "film": {"formula": "ZnIn2Se4", "space_group": "I-4", "lattice_lengths_A": [5.704, 5.704, 11.548], "face": "(001)", "cells_in_the_ending": 2, "outer_planes_before_relaxing": "In, Se₄ at 1.4 Å, Zn₂In₂ at 2.9 Å", "on_the_relaxed_bare_face": "each element's outermost atom lies at a depth of 0.0 Å for In, 0.1 Å for Se and 1.7 Å for Zn", "note": "The lattice lengths are the unstrained crystal's, and the bare levels the strained film's.", "hse06_gap_eV": 1.82, "r2scan_rvv10_gap_without_spin_orbit_coupling_eV": 1.47, "spin_orbit_coupling_included": true, "bare_ionisation_energy_eV": 5.93, "bare_electron_affinity_eV": 4.11}, "fit": "2 cells of ZnIn₂Se₄(001) on 4 of SrTiN₂(001), with [100] along [110], in 60.1 Å² and 152 atoms; the film is strained by −3.9% and −3.9% in the plane and +4.2% along its normal", "values": {"valence_offset_eV": -0.75, "conduction_offset_eV": -0.85, "work_of_separation_J_per_m2": 1.14, "shortest_distance_across_A": 2.11, "interface_dipole_eV": 1.98, "alignment": "staggered (type II), with the lower conduction edge in ZnIn₂Se₄ and the higher valence edge in SrTiN₂"}, "standard_errors": {}, "definitions": {"valence_offset_eV": "The film's valence edge less the substrate's.", "conduction_offset_eV": "The film's conduction edge less the substrate's.", "work_of_separation_J_per_m2": "The energy to part the interface into two relaxed slabs, with the film still strained.", "shortest_distance_across_A": "The shortest distance between an atom of the substrate and one of the film.", "interface_dipole_eV": "How far joining raises the film's levels against the substrate's, from where a common vacuum level puts them."}, "search": ["the learned potential PET-MAD, with D3's dispersion, relaxed 32 placings, and has a work of separation of 1.22 J/m² for this one", "SrTiN₂ ends, before relaxing and in one cell of its face, in SrN, Ti at 1.9 Å, N₂ at 2.6 Å", "ZnIn₂Se₄(001) is made neutral by a partly filled outer plane, and ends, before relaxing and in 2 cells of its face, in In, Se₄ at 1.4 Å, Zn₂In₂ at 2.9 Å"], "other_endings": [], "bonding": "shortest distance across 2.11 Å (In–N, the film's atom first); contacts within 1.17 times their covalent radii and 0.7 Å of both atoms' shortest: In–N 1.7 per nm² at 2.11 Å, Se–Sr 6.7 per nm² at 3.02–3.22 Å", "structure": {"cell_A": [[3.877, 3.877, 0.0], [-7.754, 7.754, 0.0], [0.0, 0.0, 60.48]], "symbols": "Sr N Ti N N Ti N Sr Sr N Ti N N Ti N Sr Sr N Ti N N Ti N Sr Sr N Ti N N Ti N Sr Sr N Ti N N Ti N Sr Sr N Ti N N Ti N Sr Sr N Ti N N Ti N Sr Sr N Ti N N Ti N Sr Sr N Ti N N Ti N Sr Sr N Ti N N Ti N Sr Sr N Ti N N Ti N Sr Sr N Ti N N Ti N Sr In Se Se Se Se Zn In Zn In Se Se Se Se In In Se Se Se Se Zn In Zn In Se Se Se Se In In Se Se Se Se Zn In Zn In Se Se Se Se In In Se Se Se Se Zn In Zn In Se Se Se Se In", "substrate_atoms": 96, "positions_from_the_learned_potential_A": [[-3.87, 5.82, 6.9], [-1.93, 3.88, 7.06], [-1.94, 3.88, 8.88], [-0.0, 7.76, 9.54], [-1.94, 5.82, 9.54], [-3.88, 5.82, 10.19], [-3.88, 5.82, 12.02], [-1.94, 3.88, 12.13], [-3.88, 5.82, 14.62], [-1.94, 3.88, 14.72], [-1.94, 3.88, 16.55], [-3.88, 3.88, 17.22], [-1.94, 5.82, 17.22], [-3.88, 5.82, 17.89], [-3.88, 5.82, 19.71], [-1.94, 3.88, 19.82], [-3.88, 5.82, 22.31], [-1.94, 3.88, 22.42], [-1.94, 3.87, 24.25], [0.01, 7.75, 24.84], [-1.94, 5.8, 24.83], [-3.88, 5.82, 25.5], [-3.87, 5.83, 27.29], [-2.11, 3.98, 27.66], [-3.87, 9.7, 6.9], [-1.93, 7.75, 7.06], [-1.94, 7.76, 8.88], [-3.88, 7.76, 9.54], [-1.94, 9.7, 9.54], [-3.88, 9.69, 10.19], [-3.88, 9.69, 12.02], [-1.94, 7.75, 12.13], [-3.88, 9.69, 14.62], [-1.94, 7.75, 14.72], [-1.94, 7.75, 16.55], [-3.88, 7.75, 17.22], [-5.82, 5.82, 17.22], [-3.88, 9.69, 17.89], [-3.88, 9.69, 19.71], [-1.94, 7.75, 19.82], [-3.88, 9.69, 22.31], [-1.94, 7.75, 22.42], [-1.94, 7.76, 24.24], [-3.89, 7.77, 24.85], [-5.82, 5.83, 24.84], [-3.86, 9.69, 25.56], [-3.84, 9.7, 27.33], [-1.96, 7.74, 27.71], [0.01, 1.94, 6.9], [-5.81, 7.75, 7.06], [-5.81, 7.76, 8.88], [3.87, 3.88, 9.54], [1.93, 1.94, 9.54], [-0.0, 1.94, 10.19], [0.0, 1.94, 12.02], [-5.82, 7.75, 12.13], [0.0, 1.94, 14.62], [-5.82, 7.75, 14.72], [-5.82, 7.75, 16.55], [0.0, 0.0, 17.22], [1.94, 1.94, 17.22], [0.0, 1.94, 17.89], [0.0, 1.94, 19.71], [-5.82, 7.75, 19.82], [0.0, 1.94, 22.31], [-5.82, 7.75, 22.42], [-5.81, 7.76, 24.25], [-0.01, 0.04, 24.94], [1.91, 1.96, 24.95], [0.0, 1.94, 25.64], [0.02, 1.93, 27.57], [-5.67, 7.62, 27.63], [0.01, 5.82, 6.9], [1.94, 3.88, 7.06], [1.94, 3.88, 8.88], [-0.0, 3.88, 9.54], [1.93, 5.82, 9.54], [-0.0, 5.82, 10.19], [-0.0, 5.82, 12.02], [1.94, 3.88, 12.13], [-0.0, 5.82, 14.62], [1.94, 3.88, 14.72], [1.94, 3.88, 16.55], [0.0, 3.88, 17.22], [-1.94, 1.94, 17.22], [-0.0, 5.82, 17.89], [-0.0, 5.82, 19.71], [1.94, 3.88, 19.82], [-0.0, 5.82, 22.31], [1.94, 3.88, 22.42], [1.94, 3.88, 24.26], [0.01, 3.84, 24.93], [-1.91, 1.93, 24.97], [-0.02, 5.82, 25.56], [-0.04, 5.84, 27.33], [1.95, 3.88, 27.52], [-0.56, 4.07, 53.58], [-3.6, 6.76, 51.75], [-3.7, 9.15, 51.77], [0.33, 1.82, 51.97], [0.13, 6.39, 51.95], [-5.71, 9.78, 50.29], [-5.6, 6.02, 50.18], [-1.59, 6.17, 50.27], [-1.71, 2.1, 50.43], [-5.91, 8.02, 48.6], [-1.4, 7.91, 48.57], [-1.87, 4.19, 48.87], [2.34, 3.95, 48.83], [-3.66, 7.96, 47.31], [0.21, 4.08, 47.31], [-3.57, 10.12, 45.88], [0.12, 1.92, 45.88], [0.31, 6.24, 45.88], [-3.76, 5.8, 45.88], [-1.72, 2.14, 44.3], [-5.6, 9.9, 44.31], [-5.6, 6.02, 44.3], [-1.72, 6.02, 44.31], [1.93, 4.17, 42.72], [-5.38, 7.87, 42.72], [-1.94, 8.04, 42.72], [-1.51, 4.0, 42.72], [-7.54, 7.96, 41.29], [-3.66, 4.08, 41.29], [0.31, 2.37, 39.87], [0.12, 5.8, 39.87], [-3.57, 6.24, 39.87], [-3.76, 9.68, 39.87], [-1.72, 6.02, 38.28], [-1.72, 2.14, 38.29], [-5.6, 9.89, 38.28], [-5.6, 6.02, 38.29], [-1.94, 4.17, 36.71], [2.37, 4.0, 36.71], [-5.82, 8.04, 36.71], [-1.51, 7.87, 36.71], [0.21, 4.08, 35.28], [-3.66, 7.96, 35.28], [0.21, 6.28, 33.91], [-3.74, 5.9, 33.7], [-3.49, 10.19, 33.92], [0.15, 1.96, 33.79], [-5.66, 6.06, 32.19], [-1.68, 6.09, 32.12], [-1.85, 2.2, 32.41], [-5.46, 10.01, 32.35], [-1.62, 8.14, 30.65], [-1.72, 3.86, 30.67], [1.91, 4.21, 30.65], [-5.66, 8.1, 30.65], [0.04, 1.9, 29.74]], "relaxed_positions_A": [[-3.87, 5.82, 6.9], [-1.93, 3.88, 7.06], [-1.94, 3.88, 8.88], [-0.0, 7.76, 9.54], [-1.94, 5.82, 9.54], [-3.88, 5.82, 10.19], [-3.88, 5.82, 12.02], [-1.94, 3.88, 12.13], [-3.88, 5.82, 14.62], [-1.94, 3.88, 14.72], [-1.94, 3.88, 16.55], [-3.88, 3.88, 17.22], [-1.94, 5.82, 17.22], [-3.88, 5.82, 17.89], [-3.88, 5.82, 19.71], [-1.94, 3.88, 19.82], [-3.88, 5.82, 22.31], [-1.94, 3.88, 22.42], [-1.94, 3.87, 24.24], [0.01, 7.75, 24.86], [-1.93, 5.81, 24.84], [-3.87, 5.82, 25.51], [-3.87, 5.83, 27.3], [-2.09, 4.0, 27.61], [-3.87, 9.7, 6.9], [-1.93, 7.75, 7.06], [-1.94, 7.76, 8.88], [-3.88, 7.76, 9.54], [-1.94, 9.7, 9.54], [-3.88, 9.69, 10.19], [-3.88, 9.69, 12.02], [-1.94, 7.75, 12.13], [-3.88, 9.69, 14.62], [-1.94, 7.75, 14.72], [-1.94, 7.75, 16.55], [-3.88, 7.75, 17.22], [-5.82, 5.82, 17.22], [-3.88, 9.69, 17.89], [-3.88, 9.69, 19.71], [-1.94, 7.75, 19.82], [-3.88, 9.69, 22.31], [-1.94, 7.75, 22.42], [-1.94, 7.76, 24.23], [-3.88, 7.77, 24.86], [-5.82, 5.83, 24.85], [-3.86, 9.7, 25.56], [-3.85, 9.7, 27.33], [-1.95, 7.76, 27.65], [0.01, 1.94, 6.9], [-5.81, 7.75, 7.06], [-5.81, 7.76, 8.88], [3.87, 3.88, 9.54], [1.93, 1.94, 9.54], [-0.0, 1.94, 10.19], [0.0, 1.94, 12.02], [-5.82, 7.75, 12.13], [0.0, 1.94, 14.62], [-5.82, 7.75, 14.72], [-5.82, 7.75, 16.55], [0.0, 0.0, 17.22], [1.94, 1.94, 17.22], [0.0, 1.94, 17.89], [0.0, 1.94, 19.71], [-5.82, 7.75, 19.82], [0.0, 1.94, 22.31], [-5.82, 7.75, 22.42], [-5.81, 7.76, 24.24], [-0.01, 0.04, 24.93], [1.91, 1.96, 24.95], [0.0, 1.94, 25.62], [0.01, 1.94, 27.57], [-5.67, 7.64, 27.57], [0.01, 5.82, 6.9], [1.94, 3.88, 7.06], [1.94, 3.88, 8.88], [-0.0, 3.88, 9.54], [1.93, 5.82, 9.54], [-0.0, 5.82, 10.19], [0.0, 5.82, 12.02], [1.94, 3.88, 12.13], [0.0, 5.82, 14.62], [1.94, 3.88, 14.72], [1.94, 3.88, 16.55], [0.0, 3.88, 17.22], [-1.94, 1.94, 17.22], [0.0, 5.82, 17.89], [0.0, 5.82, 19.71], [1.94, 3.88, 19.82], [0.0, 5.82, 22.31], [1.94, 3.88, 22.42], [1.94, 3.88, 24.25], [0.01, 3.84, 24.94], [-1.91, 1.93, 24.96], [-0.01, 5.82, 25.56], [-0.03, 5.83, 27.34], [1.93, 3.88, 27.46], [-0.56, 4.03, 53.55], [-3.6, 6.73, 51.72], [-3.7, 9.12, 51.74], [0.33, 1.78, 51.94], [0.13, 6.35, 51.92], [-5.71, 9.74, 50.26], [-5.6, 5.98, 50.15], [-1.59, 6.13, 50.24], [-1.71, 2.06, 50.41], [-5.91, 7.98, 48.57], [-1.41, 7.87, 48.55], [-1.88, 4.16, 48.84], [2.33, 3.91, 48.8], [-3.67, 7.92, 47.28], [0.21, 4.04, 47.28], [-3.57, 10.08, 45.85], [0.12, 1.88, 45.85], [0.31, 6.2, 45.85], [-3.76, 5.76, 45.85], [-1.73, 2.1, 44.27], [-5.6, 9.86, 44.28], [-5.6, 5.98, 44.27], [-1.73, 5.98, 44.28], [1.93, 4.13, 42.69], [-5.39, 7.84, 42.7], [-1.95, 8.0, 42.69], [-1.51, 3.96, 42.7], [-7.54, 7.92, 41.26], [-3.67, 4.04, 41.26], [0.31, 2.33, 39.84], [0.12, 5.76, 39.84], [-3.57, 6.2, 39.84], [-3.76, 9.64, 39.84], [-1.73, 5.98, 38.25], [-1.73, 2.1, 38.27], [-5.6, 9.86, 38.25], [-5.6, 5.98, 38.27], [-1.95, 4.13, 36.68], [2.37, 3.96, 36.68], [-5.82, 8.0, 36.68], [-1.51, 7.84, 36.68], [0.21, 4.04, 35.25], [-3.67, 7.92, 35.25], [0.19, 6.25, 33.92], [-3.73, 5.87, 33.67], [-3.5, 10.17, 33.93], [0.17, 1.92, 33.79], [-5.68, 6.03, 32.18], [-1.66, 6.06, 32.08], [-1.85, 2.16, 32.42], [-5.44, 9.98, 32.31], [-1.67, 8.12, 30.63], [-1.73, 3.81, 30.68], [1.88, 4.2, 30.66], [-5.72, 8.06, 30.64], [0.02, 1.87, 29.68]], "largest_force_eV_per_A": 0.041}, "notes_on_the_results": {"warnings": ["ZnIn₂Se₄'s bare levels, and so the dipole, are those of its partly filled plane, and may be far from a real surface's. So may the line-up, where the crystals hardly bond.", "The joined cell has rearranged, moving an atom of In in ZnIn₂Se₄ by 1.8 Å, and another search could end elsewhere.", "Alone, the slab of ZnIn₂Se₄ has rearranged, moving an atom of In by 2.2 Å. Its bare levels are that slab's, and the work is measured against it."]}, "run_times": ["structure search with the learned potential PET-MAD and D3 (152 atoms): 281 s on 16 vCPUs (AMD EPYC).", "r²SCAN+rVV10 potentials and edges of a bulk crystal in our DFT code, 2 runs (7 to 8 atoms): 6 to 14 s each on 16 vCPUs (AMD EPYC).", "HSE06 band edges of a bulk crystal in our DFT code, 2 runs (7 to 8 atoms): 4 to 12 s each on 16 vCPUs (AMD EPYC).", "r²SCAN+rVV10 relaxation of a slab in our DFT code, 3 runs (56 to 152 atoms): 103 to 1,265 s each on 16 vCPUs (AMD EPYC).", "r²SCAN+rVV10 single point of a slab in our DFT code, 3 runs (56 to 152 atoms): 116 to 1,233 s each on 16 vCPUs (Intel Xeon)."]}